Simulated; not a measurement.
{"formula": "ZnV2Se4", "space_group": "I4_1/amd", "property": "magnetocrystalline anisotropy and orbital moments", "method": {"name": "r²SCAN with spin–orbit coupling, in the projected form, by second variation, summed by tetrahedra, without the spins' canting", "program": "dft", "known_error": "On 20 ferromagnetic metals in our tests, given their measured structures and orders, it had the measured easy direction for 16 and the anisotropy constant within a factor of two for 10, but another order can reverse its sign. r²SCAN has no unique form for spins that can tilt. On 60 random magnets with small cells, in the DFT code but with smearing, older PAW data and coarser k-meshes, the spin–orbit part in its multicollinear form, which we trust less, differed from the projected form's by a median of 21%, and had the other sign for 6."}, "notes": ["The remaining notes are on the crystal's structure and ground state.", "Without a U, r²SCAN can turn an insulating sulfide or selenide with moments into a metal, as r²SCAN did GaV₄S₈ in our tests, though most such metals had no gap in HSE06 either.", "r²SCAN can give a metal moments that are too large, or that the real one lacks, and can choose the wrong order."], "structure": {"origin_choice": 2, "cell": {"a": 7.349, "c": 10.952}, "sites": [["Zn", "4a", 0, 0.75, 0.125], ["V", "8d", 0, 0, 0.5], ["Se", "16h", 0, 0.0082, 0.2643]], "relaxed_in": "r²SCAN", "starting_structure": "a guess, made by putting other elements into another crystal's structure, and relaxing or resizing it with learned potentials"}, "values": {"anisotropy_constant_MJ_per_m3": -0.77, "anisotropy_energy_meV_per_magnetic_atom": -0.36, "easy_plane_at_right_angles_to": "c", "direction_is_clear_of_the_k_point_error": true, "field_that_turns_it_out_of_the_plane_T": 6.2, "spin_magnetisation_T": 0.32, "orbital_moments_μB": {"spins along c": {"V": -0.027, "Se": 0.01}, "spins along a": {"V": -0.035, "Se": 0.008}}}, "ground_state": {"method": "r²SCAN", "program": "dft", "energy_above_hull_meV_per_atom": 45, "magnetic_order": "ferromagnetic"}, "notes_on_the_results": {"notes": ["Spin–orbit coupling is added to the collinear state by second variation. In r²SCAN the spin moments within atomic spheres are V 1.91, Se −0.09 μB.", "The spins lie in the plane at right angles to c. Along c they cost 0.357 meV per magnetic atom more, so K = −0.77 MJ/m³, to within about 0.11 from the k-points and how they are summed.", "In meV per magnetic atom, the energy along a less that along c is made of −0.256 from spin–orbit coupling in second variation with smearing, −0.102 from removing the smearing and +0.001 from the dipolar fields between the atoms (without a sample's shape). Half the change in each element's spin–orbit energy is Zn +0.002, V −0.097, Se −0.161. That splits what two elements cause together equally between them, and would add up to the first part if second order were exact.", "Orbital moments are means over a site's atoms, projected on orthogonalised (Löwdin) atomic orbitals, in second variation, and positive where parallel to the atom's spin.", "As a magnet it has no easy axis, and so no magnetic hardness.", "The dipolar part is summed over the spin density of the run without spin–orbit coupling. It leaves out each atom's field on itself, taking an atom to be all the points that lie nearest to it. With touching spheres as the atoms, it would be +0.002 meV per magnetic atom, in place of +0.001.", "In its projected form, r²SCAN sees the spin density only along the direction that is being tested, so a tilt of the spins away from that direction has no exchange field. Symmetry lets the spins cant when they lie along some of these directions. The projected form leaves out the energy of that canting, which can exceed the whole anisotropy, and reverse its sign.", "The finest k-mesh has 3,375 points. The directions' energies are summed on it by tetrahedra, which have no smearing but converge more slowly with the k-mesh. The density, the spin and orbital moments and the elements' shares have a Gaussian smearing of 0.1 eV. The PAW data and the cutoff, of 495 eV, are the defaults of the DFT code.", "The anisotropy is for 0 K, and includes the dipolar energy. We haven't tested the orbital moments against measurements. The anisotropy belongs to the distorted crystal, and can be quite different in space group Fd-3m, with which the relaxation began.", "The remaining notes are on the crystal's structure and ground state.", "The crystal's relaxation began in space group Fd-3m with 14 atoms in the primitive cell, and didn't keep that symmetry."]}, "run_times": {"this_property": ["r²SCAN single point (14 atoms, 5×5×5 k-mesh, spin-polarised): 24 s on 4 vCPUs (Intel Xeon).", "NumPy and SciPy, dipolar sum over the spin density: 11 s on 4 vCPUs (Intel Xeon).", "r²SCAN single point with force-theorem magnetic anisotropy, continued from the converged state, 2 runs (14 atoms, 5×5×5 k-mesh, spin-polarised): 3.5 min (10×10×10 k-mesh for the non-self-consistent bands) and 6.7 min (15×15×15 k-mesh for the non-self-consistent bands) on 4 vCPUs (Intel Xeon).", "Together these used 43 vCPU-minutes."]}}